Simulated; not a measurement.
{"series": "P in place of Mo at the dislocations of Mo", "what_changes": "the dislocation", "about": "These values are gathered from the members' own records, and the series may have further members that aren't given here. A pair of members is compared in the methods that have both. The methods disagree on it if two put it in opposite orders, each by more than any stated margin, and it's otherwise too close to tell if one is within that margin. Signs are counted likewise. A percentage is null where the mean size is within the margin. Agreement between methods doesn't show that they're right.", "quantities": [{"quantity": "the binding energy at the best place found, in eV (positive for attraction)", "methods_and_checks": ["Plane-wave PAW DFT, on periodic arrays of dislocations 1 to 4 nm apart. PBEsol relaxed the structures, or RPBE those of Fe, Co and Ni, and the other methods are single points. This kind of calculation narrowly missed its check against measurements. r²SCAN gave 9 of 13 bindings within a factor of 1.5 (median error 18%), while H in Al, N in Fe, O in Ta and Ag in Al were 36 to 70% too weak. Differences between like cases had 13 of 16 signs right, but a median error of 53%, where 50% was allowed. That covers only the hosts Al, Fe, Ni, Cu, Ag, Ta and W."], "members": [{"member": "1/2⟨111⟩ edge dislocation", "PBEsol": 1.6, "r²SCAN": 1.76, "RPBE": 1.6}, {"member": "1/2⟨111⟩ screw dislocation", "PBEsol": 0.9, "r²SCAN": 0.98, "RPBE": 0.92}, {"member": "1/2⟨111⟩ 71° mixed dislocation", "PBEsol": 1.64, "r²SCAN": 1.78, "RPBE": 1.63}, {"member": "⟨100⟩ edge dislocation", "PBEsol": 2.61, "r²SCAN": 2.77, "RPBE": 2.55}], "agreement": {"margin": 0.03, "all methods": {"on_each_member's_sign": {"agree": 4, "disagree": 0}, "on_each_pair's_order": {"agree": 5, "disagree": 0, "too_close_to_tell": 1}}, "r²SCAN against PBEsol": {"on_each_member's_sign": {"agree": 4, "disagree": 0}, "on_each_pair's_order": {"agree": 5, "disagree": 0, "too_close_to_tell": 1}, "mean_difference": 0.135, "mean_absolute_difference_as_percent_of_the_mean_size": 8.0, "mean_absolute_difference_in_changes_between_members_as_percent_of_their_mean_size": 5.0}, "RPBE against PBEsol": {"on_each_member's_sign": {"agree": 4, "disagree": 0}, "on_each_pair's_order": {"agree": 5, "disagree": 0, "too_close_to_tell": 1}, "mean_difference": -0.0125, "mean_absolute_difference_as_percent_of_the_mean_size": 1.3, "mean_absolute_difference_in_changes_between_members_as_percent_of_their_mean_size": 4.8}}}]}